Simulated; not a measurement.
{"reaction": "SiCl(CH3)3 + HBr → SiBr(CH3)3 + HCl", "what": "Protolysis in the gas: the Br of HBr takes the place of Cl on Si, and that leaves with its H.", "about": "One reaction of two uncharged molecules in the gas. The first is a precursor for atomic layer or chemical vapour deposition, a fragment of one or the product of its earlier exchanges, and the other a co-reactant, etchant, by-product or radical that it may meet. Such reactions run where doses overlap, and are only analogues of those on a surface. The reaction was listed by rule, so the same pair may react faster in another way, and its molecules may never have been made. Each is taken as a monomer, though some, such as BH3 and many of Al's, dimerise. Formulas show which atoms are joined, and no multiple bonds.", "method": {"program": "PySCF 2.15.1, in Gaussian basis sets with density fitting. Elements beyond Kr have scalar-relativistic core potentials, and lighter ones no relativity.", "search": "The learned potential OrbMol-v2 searched each molecule's shapes, conformers and spins. It sought the path from random guesses with the bonds half made, and by drawing the free molecules together, and followed each saddle down on both sides. Isomers of one complex are taken to interconvert freely.", "structures": "The lowest few forms of each molecule and the lowest path's saddles were relaxed in ωB97X-D3(BJ), in def2-TZVP with def2-SVP on C and H. So were that path's intermediates, and the reactants' complex and the deepest one where the potential binds them by over 34 kJ/mol, in one whole spin. That functional also gave the harmonic vibrations (by finite differences), the dipoles, the Mayer bond orders and the Hirshfeld charges, whose free atoms are spherical, spin-restricted Hartree–Fock ones.", "energies": "Single points on those structures in def2-TZVPD, with no counterpoise correction. ωB97M-V is the main method, and each molecule has the spin that is lowest in it. Open shells are unrestricted, and so is a singlet saddle, pair's complex or molecule with a partly filled d shell, where ωB97X-D3(BJ) finds that lower. Those states were tested for stability only in that functional, from which the others start. The d⁰ molecules of Cr, Ru and Os were tested too, unless a doubt says otherwise, but are taken as open shells only where all four functionals prefer that by 8 kJ/mol or more, since exact exchange favours it. Other singlet molecules are restricted and untested. r²SCAN has no exact exchange, and usually puts barriers too low. Spin–orbit coupling is left out, but for the levels of free O, OH and halogen atoms, which are from separate first-order PBE0 runs in our DFT code.", "CCSD(T)": "On restricted Hartree–Fock orbitals with a frozen core, in def2-TZVPP, plus MP2's change on going to def2-QZVPP. It isn't extrapolated to a complete basis. Transition metals' outer s and p shells, and the d shells of Ga to Br and In to I, are correlated in these valence bases with no counterpoise correction, which overbinds their saddles and complexes (by up to 26 kJ/mol, or 39%, in a few tests in MP2).", "thermal_terms": "Ideal gases at 1 bar, of rigid rotors with unscaled harmonic vibrations, each in one conformer. The entropy of modes under about 100 cm⁻¹ is damped by Grimme's formula. All the methods share these terms.", "rates": "Transition-state theory from the free reactants over each saddle, with Eckart's tunnelling. That is in series with their meeting, as hard spheres 5 Å across, and with the products' parting, by detailed balance with such a meeting (or for a single product, with its falling apart at kT/h). They're forward rates, in the limit of high pressure, with any complex in a steady state. An error of 10 kJ/mol changes one eightfold at 300 °C. The shared entropies' error can be tenfold too, and isn't in the spread."}, "known_errors": ["Against measurements on small molecules, ωB97M-V missed three of our five marks. Its reaction enthalpies are off by 7 kJ/mol on average (8%) in 27 cases with no transition metal, which passed, and by 20 (24%) in 14 with one, which missed. Its 16 rates of abstraction are off threefold on average, which passed. Its 12 other rates are off twentyfold, and their changes between like cases by 106%, which missed. The worst are its only two of transition metals: Ti(NMe2)4 with NH3 is ten million times too slow, for no known reason, and Fe(CO)4 with H2, which changes spin, 20,000 times too fast. Its 20 activation energies are off by 7 kJ/mol (42%), which missed. In that order CCSD(T), which lacks that Ti case, is off by 6%, 16%, elevenfold, eightfold and 21%. Four more cases have no calculated rate. Nearly all the rates are of silanes and germanes, and none is of Mo, W, Ru, Rh or Ir, nor of an exchange between centres, a silylation, an addition to an oxo or a transfer of O.", "In 47 random cases with a rate, most of them small, a separate search from other random starts gave one over ten times higher in 1 (2%), by 300,000 times, and over ten times lower in 2.", "DFT refines only the potential's lowest saddle for a stage, unless that fails. "], "molecules": {"SiCl(CH3)3": {"spin": "singlet", "reacting_bonds": ["Si–Cl 2.08 Å, order 1.09"], "charges_e": ["Si +0.39"], "dipole_D": 2.32, "symmetry_number": 3}, "HBr": {"spin": "singlet", "reacting_bonds": ["H–Br 1.42 Å, order 0.99"], "dipole_D": 0.95, "symmetry_number": 1}, "SiBr(CH3)3": {"spin": "singlet", "reacting_bonds": ["Si–Br 2.24 Å, order 1.06"], "charges_e": ["Si +0.37"], "dipole_D": 2.55, "symmetry_number": 3}, "HCl": {"spin": "singlet", "reacting_bonds": ["H–Cl 1.28 Å, order 0.99"], "dipole_D": 1.26, "symmetry_number": 1}}, "reaction_enthalpy_at_298_K_kJ_mol": {"ωB97M-V": 4.0, "PW6B95-D3(BJ)": 3.6, "PBE0-D3(BJ)": 2.1, "r²SCAN-D4": 4.6, "CCSD(T)": 1.9, "range": "2.7 kJ/mol, of values near zero", "signs": "too near zero to tell"}, "of_which_zero_point_kJ_mol": 0.9, "reaction_entropy_at_298_K_J_mol_K": -0.9, "ωB97M-V_reaction_free_energy_at_1_bar_kJ_mol": {"100 °C": 4.4, "200 °C": 4.5, "300 °C": 4.5, "400 °C": 4.6}, "paths": [{"whole_spin": "singlet", "tries": 128, "path": "The lowest found. A lower one may exist.", "stages": [{"saddle_between": "the reactants' complex and the products' complex, by descents on the potential, whose saddle is like this one", "imaginary_mode_cm-1": "312i", "enthalpy_over_the_free_reactants_at_298_K_kJ_mol": {"ωB97M-V": 144.7, "PW6B95-D3(BJ)": 139.1, "PBE0-D3(BJ)": 129.7, "r²SCAN-D4": 127.7, "CCSD(T)": 152.3, "range": "24.6 kJ/mol, 18% of their mean size", "signs": "agree"}, "of_which_zero_point_kJ_mol": 1.6, "entropy_at_298_K_J_mol_K": -138.1, "parting": ["Si–Cl 2.59 Å, order 0.46", "H–Br 1.84 Å, order 0.31"], "forming": ["Si–Br 2.71 Å, order 0.54", "H–Cl 1.41 Å, order 0.65"], "charge_on_the_first_reactants_atoms_e": 0.15, "structure_Å": "C 0.00 0.00 0.00; H 0.23 1.02 0.35; H -1.09 -0.14 -0.09; H 0.37 -0.71 0.76; Si 0.86 -0.30 -1.62; C 2.48 0.64 -1.47; H 3.10 0.56 -2.37; H 2.22 1.70 -1.32; H 3.07 0.31 -0.60; C 0.08 0.19 -3.23; H -1.01 0.06 -3.19; H 0.47 -0.45 -4.04; H 0.33 1.23 -3.45; Cl 2.46 -2.27 -2.10; Br -0.60 -2.58 -1.71; H 1.19 -2.87 -2.03"}]}], "rates": {"°C": [100, 200, 300, 400], "log10_rate_constant_cm3_per_molecule_and_s": {"ωB97M-V": [-33.9, -29.5, -26.6, -24.5], "PW6B95-D3(BJ)": [-33.1, -28.8, -26.0, -24.1], "PBE0-D3(BJ)": [-31.8, -27.8, -25.2, -23.3], "r²SCAN-D4": [-31.5, -27.6, -25.0, -23.2], "CCSD(T)": [-34.9, -30.3, -27.2, -25.1], "range": [3.4, 2.7, 2.2, 1.9]}, "ωB97M-V_log10_chance_per_collision": [-24.4, -20.0, -17.2, -15.1], "ωB97M-V_limited_at_300_°C_by": "a saddle", "ωB97M-V_tunnelling_factor_at_the_highest_saddle": [1.1, 1.0, 1.0, 1.0]}, "run_times": ["search over shapes, conformers and spins, with the learned potential OrbMol-v2, 4 runs (2 to 14 atoms): 10 to 29 s each on 4 vCPUs (AMD EPYC).", "ωB97X-D3(BJ) relaxations and vibrations, and single points in four functionals, in PySCF, 2 runs (14 atoms): 256 to 279 s each on 8 vCPUs (AMD EPYC, Intel Xeon).", "ωB97X-D3(BJ) relaxations and vibrations, and single points in four functionals, in PySCF, 2 runs (2 atoms): 8 to 10 s each on 4 vCPUs (AMD EPYC).", "search for a reaction's path, with the learned potential OrbMol-v2, 2 runs (16 atoms): 206 to 321 s each on 16 vCPUs (AMD EPYC, Intel Xeon).", "ωB97X-D3(BJ) saddle search and vibrations, and single points in four functionals, in PySCF (16 atoms): 656 s on 8 vCPUs (AMD EPYC).", "CCSD(T) in a triple-zeta basis, and MP2 in that and a quadruple-zeta one, in PySCF, 3 runs (14 to 16 atoms): 504 to 2,061 s each on 16 vCPUs (AMD EPYC).", "CCSD(T) in a triple-zeta basis, and MP2 in that and a quadruple-zeta one, in PySCF, 2 runs (2 atoms): 4 to 6 s each on 4 vCPUs (AMD EPYC)."]}